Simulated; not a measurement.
{"material": "P4/mmm MnPt(110) on P2₁/c SrNb₂O₆(010)", "family": "metals on semiconductors and insulators", "design": {"substrate": "SrNb2O6", "film": "MnPt", "fit": 1}, "method": "One abrupt interface between two stoichiometric slabs in vacuum, at 0 K, with the film strained to the substrate. Indices are on the axes of each space group's standard setting. Each crystal was relaxed beforehand in r²SCAN+rVV10 in VASP. The learned potential PET-MAD ranked its faces and endings, and with D3 chose the arrangement, and but for magnetic metals and some other magnets set the film's thinning and inner displacements and each slab's far face, which DFT holds as they are. r²SCAN+rVV10 in our DFT code (PAW, 480 eV, dipole correction) relaxed up to 6 Å on each side of the interface, and the same atoms of each slab alone, for up to three pairs of endings. The values are those of the pair with the highest work of separation less the cost of its two cuts, which is the potential's less what the bare slabs gain in DFT. Band edges are those of the unstrained bulk crystals in HSE06, plus any spin–orbit shift from r²SCAN in VASP, lined up by the atoms' potentials in each slab's middle, and followed to the interface along any field there.", "check_against_measurements": {"summary": "The barriers were compared with published measurements on 249 pairs, whatever face was measured and with a pair's two barriers related by its measured gap, and were 0.45 eV off for electrons and 0.53 for holes (root mean square), with the largest misses on wide gaps. Their differences between two substrates under one metal beat predicting none, though for electrons only narrowly without the gaps of over 5 eV, but those between two metals on one substrate didn't: they were 0.44 eV off against 0.38, though 70% of those measured at 0.2 eV or more had the right sign. The works were compared with those of 62 pairs, mostly from liquid drops on ceramics or glass and then raised by 28% (the median by which the solid metals' calculated surface energies exceed their liquids' measured surface tensions), and were 0.76 J/m² too high on average, most of all on nitrides, SiC and diamond, and their differences were worse than predicting none (1.04 against 0.54 J/m²). The dipole is unchecked. Where two metals' barriers were calculated to differ by 0.65 eV or more, the measured difference was typically a third of that, so a ranking of metals is the calculation's, and may not hold in real contacts. The 25 electron barriers that were calculated at 0.6 eV or less, with 1.5 eV or more for holes, were 0.5 eV too low on average. About a fifth of the library was added after this comparison: most of its magnets, ordered alloys and semimetals, every crystal of over 24 atoms, and those with Pr, Nd or a noble gas. Eleven electron barriers with those metals, seven of them Cr's, were then 0.77 eV off, or 0.43 without Cr on BN, which was 2.2 eV too low. Three more were stopped unfinished.", "properties": {"electron barrier": {"bar": "missed, with an error in a change of substrate of 0.63 eV, against a bar of 0.40 and 1.31 for predicting no change", "least_change_taken_as_resolved": "0.65 eV"}, "hole barrier": {"bar": "missed, with an error in a change of substrate of 0.80 eV, against a bar of 0.40 and 1.71 for predicting no change", "least_change_taken_as_resolved": "0.8 eV"}}, "failed": {"a barrier's change between two metals on one substrate": "an error of 0.44 eV, against a bar of 0.40 and 0.38 for predicting no change", "work of separation": "an error in a change of 1.04 J/m², against a bar of 0.45 and 0.54 for predicting no change"}}, "known_limit": "Against measurements of liquid metals on crystals with a gap, this method's works of separation did worse than predicting no change. They are those of ideal, clean faces, and can be many times the measured ones, above all on diamond, SiC and nitrides.", "warnings": ["r²SCAN often makes a magnetic metal's moments too large, as it may MnPt's.", "Only those faces of SrNb₂O₆ that have small cells were tried, so it may have one of lower energy.", "Nothing tests how far the two crystals would react in time, or whether this interface could be grown. Other faces, endings or oxygen contents can give very different values."], "caution": "Some of these results are doubtful; see the notes after them.", "substrate": {"formula": "SrNb2O6", "space_group": "P2_1/c", "lattice_lengths_A": [7.688, 5.586, 11.003], "face": "(010)", "cells_in_the_ending": 1, "outer_planes_before_relaxing": "O₂, O₃ at 0.4 Å, SrNb₂O at 1.0 Å, SrNb₂O at 1.4 Å", "on_the_relaxed_bare_face": "each element's outermost atom lies at a depth of 0.0 Å for O, 1.0 Å for Nb and 1.2 Å for Sr", "hse06_gap_eV": 4.51, "r2scan_rvv10_gap_without_spin_orbit_coupling_eV": 3.51, "spin_orbit_coupling_included": true, "bare_ionisation_energy_eV": 7.72, "bare_electron_affinity_eV": 3.21}, "film": {"formula": "MnPt", "space_group": "P4/mmm", "lattice_lengths_A": [2.826, 2.826, 3.649], "face": "(110)", "cells_in_the_ending": 1, "outer_planes_before_relaxing": "MnPt, MnPt at 2.0 Å", "on_the_relaxed_bare_face": "each element's outermost atom lies at a depth of 0.0 Å for Mn and 0.2 Å for Pt", "note": "The lattice lengths are the unstrained crystal's, and the bare levels the strained film's.", "bare_work_function_eV": 4.71}, "fit": "6 cells of MnPt(110) on 1 of SrNb₂O₆(010), with [1-10] along [100], in 84.6 Å² and 198 atoms; the film is strained by +0.5% and −3.8% in the plane and +1.8% along its normal", "values": {"electron_barrier_eV": 0.65, "hole_barrier_eV": 3.86, "work_of_separation_J_per_m2": 1.28, "shortest_distance_across_A": 1.9, "interface_dipole_eV": 0.85}, "standard_errors": {}, "definitions": {"electron_barrier_eV": "The substrate's conduction edge less the Fermi level.", "hole_barrier_eV": "The Fermi level less the substrate's valence edge.", "work_of_separation_J_per_m2": "The energy to part the interface into two relaxed slabs, with the film still strained.", "shortest_distance_across_A": "The shortest distance between an atom of the substrate and one of the film.", "interface_dipole_eV": "How far joining raises the film's levels against the substrate's, from where a common vacuum level puts them."}, "search": ["the learned potential PET-MAD, with D3's dispersion, relaxed 32 placings, and has a work of separation of 1.90 J/m² for this one", "SrNb₂O₆ ends, before relaxing and in one cell of its face, in O₂, O₃ at 0.4 Å, SrNb₂O at 1.0 Å, SrNb₂O at 1.4 Å", "MnPt ends, before relaxing and in one cell of its face, in MnPt, MnPt at 2.0 Å", "MnPt's (110) is (100) on the fcc-like axes that are often used for it", "the potential has no spin, and was given V in place of Mn", "in the search, magnetic MnPt kept its bulk's structure throughout"], "other_endings": [], "bonding": "shortest distance across 1.90 Å (Mn–O, the film's atom first); contacts within 1.17 times their covalent radii and 0.7 Å of both atoms' shortest: Mn–O 7.1 per nm² at 1.90–2.12 Å, Pt–O 1.2 per nm² at 2.18 Å, Pt–Nb 3.5 per nm² at 3.06–3.30 Å, Pt–Sr 2.4 per nm² at 3.12–3.28 Å", "magnetism": ["bulk MnPt is antiferromagnetic, with 4.0 µB on Mn, which came lowest from 6 collinear starts in VASP's r²SCAN before it was relaxed, by 72 meV for each magnetic atom; longer and non-collinear orders weren't tried, and the real crystal's may differ", "in our DFT code's spheres, which differ from VASP's, its magnetic atoms nearest the interface have 3.3 to 3.8 µB on Mn, against 4.2 µB on Mn at the bare face; inside the slab they have 4.0 µB on Mn", "MnPt's cells are counted as magnetic ones, and its slab's moments needn't cancel", "with spins started as in the bulk, the joined cell has −1.9 µB, and its parts −0.1"], "moments_of_the_structures_atoms_bohr_magnetons": [-0.0, -0.0, 0.0, -0.0, -0.0, 0.0, -0.0, 0.0, -0.0, 0.0, 0.0, 0.0, 0.0, -0.0, -0.0, -0.0, -0.0, -0.0, -0.0, -0.0, -0.0, -0.0, -0.0, 0.0, 0.0, -0.0, 0.0, 0.0, -0.0, 0.0, 0.0, -0.0, -0.0, -0.0, -0.0, -0.0, -0.0, -0.0, -0.0, -0.0, -0.0, 0.0, -0.0, -0.0, 0.0, 0.0, -0.0, -0.0, 0.0, 0.0, -0.0, -0.0, -0.0, -0.0, 0.0, -0.0, 0.0, -0.0, -0.0, 0.0, -0.0, -0.0, -0.0, 0.0, 0.0, -0.0, 0.0, 0.0, 0.0, -0.0, -0.0, -0.0, -0.0, 0.0, -0.0, 0.0, -0.0, -0.0, -0.0, 0.0, -0.0, 0.0, -0.0, -0.0, -0.0, -0.0, -0.0, -0.0, -0.0, -0.0, 0.0, -0.0, 0.0, -0.0, 0.0, 0.0, -0.0, -0.0, -0.0, 0.0, 0.0, -0.0, -0.0, -0.01, 0.0, -0.0, -0.0, -0.0, -0.0, -0.0, 0.0, 0.0, 0.0, -0.01, 0.03, -0.01, -0.03, -0.01, -0.01, -0.01, -0.01, -0.01, -0.0, 0.03, 0.01, 0.01, -0.07, -4.17, 3.99, 0.03, -0.04, -3.98, 3.95, 0.02, -0.06, -3.98, 3.62, 0.06, -0.07, -4.17, 3.99, 0.02, -0.04, -3.98, 3.97, 0.04, -0.01, -3.97, 3.46, 0.1, -0.07, -4.17, 3.99, 0.02, -0.05, -3.97, 3.96, 0.0, -0.07, -3.98, 3.3, 0.04, -0.07, -4.17, 3.99, 0.02, -0.04, -3.97, 3.95, 0.01, -0.09, -3.98, 3.75, 0.07, -0.07, -4.17, 3.99, 0.02, -0.04, -3.97, 3.96, 0.03, -0.07, -3.97, 3.58, 0.06, -0.07, -4.17, 3.99, 0.03, -0.04, -3.97, 3.95, 0.02, -0.03, -3.94, 3.65, 0.04], "structure": {"cell_A": [[7.688, 0.0, 0.0], [0.068, 11.002, 0.0], [0.0, 0.0, 44.8]], "symbols": "O O O O O Sr Nb O Nb Nb O Nb Sr O O O O O O O O O O Sr Nb O Nb Nb O Nb Sr O O O O O O O O O O Sr Nb O Nb Nb O Nb Sr O O O O O O O O O O Sr Nb O Nb Nb O Nb Sr O O O O O O O O O O Sr Nb O Nb Nb O Nb Sr O O O O O O O O O O Sr Nb O Nb Nb O Nb Sr O O O O O O O O O O Sr Nb O Nb Nb O Nb Sr O O O O O Pt Mn Mn Pt Pt Mn Mn Pt Pt Mn Mn Pt Pt Mn Mn Pt Pt Mn Mn Pt Pt Mn Mn Pt Pt Mn Mn Pt Pt Mn Mn Pt Pt Mn Mn Pt Pt Mn Mn Pt Pt Mn Mn Pt Pt Mn Mn Pt Pt Mn Mn Pt Pt Mn Mn Pt Pt Mn Mn Pt Pt Mn Mn Pt Pt Mn Mn Pt Pt Mn Mn Pt", "substrate_atoms": 126, "positions_from_the_learned_potential_A": [[3.73, 0.2, 6.98], [0.1, 0.2, 6.97], [5.83, 9.2, 7.32], [3.61, 3.3, 7.41], [0.25, 3.3, 7.42], [5.8, 6.05, 8.2], [4.01, 9.54, 7.97], [5.77, 1.58, 8.3], [7.74, 9.54, 7.98], [0.03, 1.71, 8.19], [1.99, 9.26, 7.86], [3.83, 1.71, 8.19], [1.95, 4.87, 8.44], [7.53, 7.68, 8.76], [4.09, 7.69, 8.77], [1.93, 1.41, 8.78], [7.54, 10.48, 9.5], [4.18, 10.47, 9.5], [4.13, 5.15, 9.66], [7.46, 5.14, 9.67], [1.95, 6.83, 10.16], [4.1, 2.29, 10.19], [7.47, 2.27, 10.2], [2.0, 10.73, 10.75], [3.75, 7.1, 10.69], [1.95, 3.94, 10.78], [7.73, 7.11, 10.71], [0.08, 3.9, 11.08], [5.8, 7.09, 10.87], [4.01, 3.91, 11.11], [5.78, 0.52, 11.08], [0.44, 8.68, 11.67], [3.5, 8.67, 11.69], [5.8, 4.04, 11.7], [0.26, 5.81, 12.12], [3.66, 5.8, 12.12], [3.59, 0.29, 12.49], [0.27, 0.29, 12.49], [5.84, 9.58, 12.92], [3.47, 3.17, 12.93], [0.4, 3.18, 12.96], [5.8, 5.93, 13.52], [4.08, 9.43, 13.52], [5.76, 1.62, 13.53], [0.15, 9.42, 13.56], [7.61, 1.59, 13.87], [1.99, 9.39, 13.9], [3.68, 1.57, 13.91], [1.95, 5.08, 13.91], [7.36, 7.82, 14.47], [4.29, 7.83, 14.5], [1.91, 1.42, 14.51], [7.49, 10.72, 14.94], [4.17, 10.72, 14.94], [4.14, 5.22, 15.28], [7.46, 5.21, 15.28], [1.95, 6.92, 15.71], [4.26, 2.33, 15.72], [7.33, 2.32, 15.75], [1.99, 10.58, 16.31], [3.71, 7.07, 16.31], [1.96, 3.88, 16.32], [7.64, 7.09, 16.35], [0.11, 3.91, 16.66], [5.8, 7.12, 16.69], [4.04, 3.93, 16.7], [5.77, 0.42, 16.7], [0.43, 8.68, 17.26], [3.5, 8.67, 17.29], [5.81, 4.08, 17.3], [0.3, 5.79, 17.73], [3.62, 5.79, 17.73], [3.59, 0.29, 18.07], [0.27, 0.29, 18.08], [5.84, 9.58, 18.5], [3.47, 3.17, 18.52], [0.4, 3.18, 18.54], [5.8, 5.93, 19.1], [4.08, 9.43, 19.11], [5.76, 1.62, 19.11], [0.15, 9.42, 19.15], [7.61, 1.59, 19.45], [1.99, 9.39, 19.48], [3.68, 1.57, 19.49], [1.95, 5.08, 19.5], [7.36, 7.82, 20.05], [4.29, 7.83, 20.08], [1.91, 1.42, 20.09], [7.49, 10.72, 20.52], [4.17, 10.72, 20.53], [4.12, 5.29, 20.82], [7.5, 5.17, 20.79], [1.92, 7.11, 21.44], [4.31, 2.34, 21.29], [7.32, 2.26, 21.35], [2.0, 10.5, 21.93], [3.78, 7.19, 21.94], [2.0, 3.97, 21.91], [7.66, 7.2, 21.97], [0.06, 3.91, 22.13], [5.78, 7.06, 22.22], [4.03, 3.96, 22.15], [5.68, 0.15, 22.29], [7.72, 8.81, 22.96], [3.67, 8.76, 22.99], [5.89, 4.12, 22.8], [0.26, 5.79, 23.28], [3.66, 5.87, 23.28], [3.52, 0.62, 23.54], [0.73, 2.69, 23.89], [5.64, 9.63, 24.53], [3.68, 3.42, 24.05], [7.25, 3.99, 25.82], [5.77, 5.86, 24.62], [3.72, 9.34, 25.0], [5.8, 1.69, 24.31], [7.58, 9.28, 25.09], [7.37, 2.13, 25.29], [1.75, 9.49, 24.62], [3.97, 1.78, 24.93], [1.93, 5.01, 24.81], [7.33, 7.52, 25.73], [3.65, 7.61, 25.7], [2.68, 2.9, 26.19], [7.5, 0.19, 25.74], [3.22, 0.13, 25.87], [7.21, 1.99, 37.83], [1.43, 0.15, 37.83], [7.2, 0.15, 35.79], [1.45, 1.99, 35.79], [7.21, 1.99, 33.76], [1.43, 0.15, 33.76], [7.2, 0.15, 31.72], [1.45, 1.99, 31.72], [7.21, 1.99, 29.69], [1.43, 0.15, 29.69], [7.2, 0.15, 27.66], [1.45, 1.99, 27.66], [3.37, 1.99, 37.83], [5.28, 0.15, 37.83], [3.36, 0.15, 35.79], [5.29, 1.99, 35.79], [3.37, 1.99, 33.76], [5.28, 0.15, 33.76], [3.36, 0.15, 31.72], [5.29, 1.99, 31.72], [3.37, 1.99, 29.69], [5.28, 0.15, 29.69], [3.36, 0.15, 27.66], [5.29, 1.99, 27.66], [7.24, 5.66, 37.83], [1.46, 3.82, 37.83], [7.22, 3.82, 35.79], [1.47, 5.66, 35.79], [7.24, 5.66, 33.76], [1.46, 3.82, 33.76], [7.22, 3.82, 31.72], [1.47, 5.66, 31.72], [7.24, 5.66, 29.69], [1.46, 3.82, 29.69], [7.22, 3.82, 27.66], [1.47, 5.66, 27.66], [3.39, 5.66, 37.83], [5.3, 3.82, 37.83], [3.38, 3.82, 35.79], [5.31, 5.66, 35.79], [3.39, 5.66, 33.76], [5.3, 3.82, 33.76], [3.38, 3.82, 31.72], [5.31, 5.66, 31.72], [3.39, 5.66, 29.69], [5.3, 3.82, 29.69], [3.38, 3.82, 27.66], [5.31, 5.66, 27.66], [7.26, 9.32, 37.83], [1.48, 7.49, 37.83], [7.25, 7.49, 35.79], [1.49, 9.32, 35.79], [7.26, 9.32, 33.76], [1.48, 7.49, 33.76], [7.25, 7.49, 31.72], [1.49, 9.32, 31.72], [7.26, 9.32, 29.69], [1.48, 7.49, 29.69], [7.25, 7.49, 27.66], [1.49, 9.32, 27.66], [3.41, 9.32, 37.83], [5.32, 7.49, 37.83], [3.4, 7.49, 35.79], [5.34, 9.32, 35.79], [3.41, 9.32, 33.76], [5.32, 7.49, 33.76], [3.4, 7.49, 31.72], [5.34, 9.32, 31.72], [3.41, 9.32, 29.69], [5.32, 7.49, 29.69], [3.4, 7.49, 27.66], [5.34, 9.32, 27.66]], "relaxed_positions_A": [[3.73, 0.2, 6.98], [0.1, 0.2, 6.97], [5.83, 9.2, 7.32], [3.61, 3.3, 7.41], [0.25, 3.3, 7.42], [5.8, 6.05, 8.2], [4.01, 9.54, 7.97], [5.77, 1.58, 8.3], [7.74, 9.54, 7.98], [0.03, 1.71, 8.19], [1.99, 9.26, 7.86], [3.83, 1.71, 8.19], [1.95, 4.87, 8.44], [7.53, 7.68, 8.76], [4.09, 7.69, 8.77], [1.93, 1.41, 8.78], [7.54, 10.48, 9.5], [4.18, 10.47, 9.5], [4.13, 5.15, 9.66], [7.46, 5.14, 9.67], [1.95, 6.83, 10.16], [4.1, 2.29, 10.19], [7.47, 2.27, 10.2], [2.0, 10.73, 10.75], [3.75, 7.1, 10.69], [1.95, 3.94, 10.78], [7.73, 7.11, 10.71], [0.08, 3.9, 11.08], [5.8, 7.09, 10.87], [4.01, 3.91, 11.11], [5.78, 0.52, 11.08], [0.44, 8.68, 11.67], [3.5, 8.67, 11.69], [5.8, 4.04, 11.7], [0.26, 5.81, 12.12], [3.66, 5.8, 12.12], [3.59, 0.29, 12.49], [0.27, 0.29, 12.49], [5.84, 9.58, 12.92], [3.47, 3.17, 12.93], [0.4, 3.18, 12.96], [5.8, 5.93, 13.52], [4.08, 9.43, 13.52], [5.76, 1.62, 13.53], [0.15, 9.42, 13.56], [7.61, 1.59, 13.87], [1.99, 9.39, 13.9], [3.68, 1.57, 13.91], [1.95, 5.08, 13.91], [7.36, 7.82, 14.47], [4.29, 7.83, 14.5], [1.91, 1.42, 14.51], [7.49, 10.72, 14.94], [4.17, 10.72, 14.94], [4.14, 5.22, 15.28], [7.46, 5.21, 15.28], [1.95, 6.92, 15.71], [4.26, 2.33, 15.72], [7.33, 2.32, 15.75], [1.99, 10.58, 16.31], [3.71, 7.07, 16.31], [1.96, 3.88, 16.32], [7.64, 7.09, 16.35], [0.11, 3.91, 16.66], [5.8, 7.12, 16.69], [4.04, 3.93, 16.7], [5.77, 0.42, 16.7], [0.43, 8.68, 17.26], [3.5, 8.67, 17.29], [5.81, 4.08, 17.3], [0.3, 5.79, 17.73], [3.62, 5.79, 17.73], [3.59, 0.29, 18.07], [0.27, 0.29, 18.08], [5.84, 9.58, 18.5], [3.47, 3.17, 18.52], [0.4, 3.18, 18.54], [5.8, 5.93, 19.1], [4.08, 9.43, 19.11], [5.76, 1.62, 19.11], [0.15, 9.42, 19.15], [7.61, 1.59, 19.45], [1.99, 9.39, 19.48], [3.68, 1.57, 19.49], [1.95, 5.08, 19.5], [7.36, 7.82, 20.05], [4.29, 7.83, 20.08], [1.91, 1.42, 20.09], [7.49, 10.72, 20.52], [4.17, 10.72, 20.53], [4.12, 5.28, 20.86], [7.48, 5.21, 20.83], [1.93, 7.03, 21.39], [4.28, 2.33, 21.29], [7.29, 2.28, 21.31], [2.01, 10.53, 21.92], [3.74, 7.08, 21.91], [1.98, 3.9, 21.83], [7.63, 7.11, 21.97], [0.12, 3.88, 22.18], [5.79, 7.05, 22.28], [4.06, 3.93, 22.25], [5.7, 0.4, 22.28], [7.88, 8.75, 22.89], [3.67, 8.79, 22.79], [5.85, 4.1, 22.82], [0.28, 5.73, 23.29], [3.61, 5.82, 23.33], [3.55, 0.5, 23.63], [0.58, 2.76, 23.87], [5.83, 9.71, 24.35], [3.57, 3.31, 24.04], [7.24, 4.06, 25.8], [5.76, 5.86, 24.73], [3.92, 9.45, 24.67], [5.74, 1.8, 24.49], [7.75, 9.29, 24.95], [7.35, 2.17, 25.42], [1.87, 9.53, 24.59], [3.88, 1.71, 25.1], [1.87, 4.92, 24.98], [7.42, 7.57, 25.56], [3.95, 7.83, 25.53], [2.48, 2.58, 26.18], [7.63, 0.2, 25.6], [3.66, -0.12, 25.99], [7.23, 1.97, 38.0], [1.45, 0.13, 38.0], [7.22, 0.13, 35.97], [1.46, 1.97, 35.97], [7.23, 1.97, 33.93], [1.45, 0.13, 33.93], [7.22, 0.14, 31.88], [1.47, 1.96, 31.91], [7.23, 1.97, 29.88], [1.43, 0.13, 29.82], [7.24, 0.03, 27.62], [1.26, 2.02, 27.89], [3.39, 1.97, 38.0], [5.3, 0.13, 38.0], [3.37, 0.13, 35.97], [5.31, 1.97, 35.97], [3.39, 1.97, 33.93], [5.3, 0.13, 33.93], [3.37, 0.13, 31.87], [5.3, 1.96, 31.89], [3.38, 1.97, 29.83], [5.32, 0.15, 29.81], [3.38, 0.12, 27.87], [5.41, 1.98, 27.78], [7.25, 5.63, 38.0], [1.47, 3.8, 38.0], [7.24, 3.8, 35.97], [1.49, 5.63, 35.97], [7.25, 5.63, 33.93], [1.47, 3.8, 33.93], [7.24, 3.8, 31.88], [1.48, 5.63, 31.93], [7.25, 5.65, 29.88], [1.47, 3.8, 29.87], [7.18, 4.04, 27.7], [1.58, 5.65, 28.0], [3.41, 5.63, 38.0], [5.32, 3.8, 38.0], [3.4, 3.8, 35.97], [5.33, 5.63, 35.97], [3.41, 5.63, 33.93], [5.32, 3.8, 33.93], [3.4, 3.8, 31.89], [5.34, 5.63, 31.92], [3.41, 5.62, 29.94], [5.32, 3.79, 29.83], [3.43, 3.72, 27.69], [5.24, 5.68, 27.96], [7.27, 9.3, 38.0], [1.5, 7.47, 38.0], [7.26, 7.47, 35.97], [1.51, 9.3, 35.97], [7.27, 9.3, 33.93], [1.5, 7.47, 33.93], [7.26, 7.47, 31.9], [1.51, 9.31, 31.91], [7.28, 9.29, 29.9], [1.51, 7.47, 29.86], [7.32, 7.37, 27.54], [1.49, 9.24, 27.93], [3.43, 9.3, 38.0], [5.34, 7.47, 38.0], [3.42, 7.47, 35.97], [5.35, 9.3, 35.97], [3.43, 9.3, 33.93], [5.34, 7.47, 33.93], [3.42, 7.47, 31.9], [5.35, 9.31, 31.91], [3.42, 9.29, 29.87], [5.33, 7.46, 29.86], [3.43, 7.48, 27.44], [5.41, 9.25, 27.99]], "largest_force_eV_per_A": 0.052}, "notes_on_the_results": {"warnings": ["The joined cell has rearranged, moving an atom of O in SrNb₂O₆ by 2.5 Å, and another search could end elsewhere.", "The crystals have begun to react or mix, and the values include that. These atoms have lost at least half of their shortest bonds to their own crystal, and are bonded to the other: 2 O of SrNb₂O₆ (from Nb to Mn)."]}, "run_times": ["structure search with the learned potential PET-MAD and D3 (198 atoms): 497 s on 16 vCPUs (Intel Xeon).", "r²SCAN+rVV10 potentials and edges of a bulk crystal in our DFT code (36 atoms): 17 s on 16 vCPUs (AMD EPYC).", "HSE06 band edges of a bulk crystal in our DFT code (36 atoms): 12 s on 60 vCPUs (AMD EPYC).", "r²SCAN+rVV10 relaxation of a slab in our DFT code, 4 runs (72 to 198 atoms): 78 to 3,730 s each on 16 vCPUs (AMD EPYC).", "r²SCAN+rVV10 single point of a slab in our DFT code (198 atoms): 470 s on 60 vCPUs (Intel Xeon).", "r²SCAN+rVV10 single point of a slab in our DFT code, 2 runs (72 to 126 atoms): 46 to 84 s each on 16 vCPUs (AMD EPYC, Intel Xeon)."]}